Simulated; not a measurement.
{"formula": "LuBiV2O8", "space_group": "I-4m2", "property": "Bader charges", "method": {"name": "r²SCAN, with Bader's analysis of the density", "program": "our DFT code", "known_error": "In our tests on over 100 crystals, our DFT code's and VASP's mean charges of an element differed by 0.01 e in the median, and by about 0.3 e at most, in perchlorates, where our DFT code's match a calculation with all the electrons."}, "notes": ["A Bader charge is not an oxidation state: in a salt it's usually smaller, and in an alloy it also counts how the atoms share the space.", "Our own script averages the atoms' charges, and gives any maximum of the density on a bond between two like atoms of a non-metal or metalloid to those atoms.", "The values leave out spin–orbit coupling."], "structure": {"cell": {"a": 7.163, "c": 6.325}, "sites": [["Lu", "2a", 0, 0, 0], ["Bi", "2c", 0, 0.5, 0.25], ["V", "2b", 0, 0, 0.5], ["V", "2d", 0, 0.5, 0.75], ["O", "8i", 0.1792, 0, 0.6778], ["O", "8i", 0.3118, 0, 0.0824]], "relaxed_in": "r²SCAN", "starting_structure": "a guess, made by putting other elements into another crystal's structure, and relaxing or resizing it with learned potentials"}, "values": {"mean_charges_e": {"Lu": 2.3, "Bi": 2.16, "V": 2.26, "O": -1.12}, "mean_basin_volumes_Å3": {"Lu": 11.8, "Bi": 15.6, "V": 7.5, "O": 15.0}}, "ground_state": {"method": "r²SCAN", "program": "our DFT code", "energy_above_hull_meV_per_atom": 12, "magnetic_order": "none"}, "notes_on_the_results": {"notes": ["The remaining notes are on the crystal's structure and ground state.", "Without spin–orbit coupling, a wide gap in r²SCAN of an oxide of Bi is typically within about 10% of the measured edge of absorption."]}, "run_times": {"this_property": ["Our DFT code, r²SCAN single point with Bader charges (12 atoms, 256 k-points): 36 s on 4 vCPUs (Intel Xeon)."]}}